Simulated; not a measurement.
{"property": "how strain changes a point defect's energies", "host": "monoclinic HfO2", "formula": "HfO2", "defect": "Sr on a site of Hf paired with an interstitial Cu", "symbol": "Sr_Hf–Cu_i", "method": "Plane-wave PAW DFT, in a supercell of 144 sites with one k-point away from Γ, Gaussian smearing of 0.01 eV and no symmetry, at 0 K and without vibrations, dispersion or spin–orbit coupling. Each charge starts from its own lowest site, structure and spin, which a search of many sites, rebonded shapes and random moves had found in r²SCAN and HSE06, without strain and with an older build. HSE06 relaxed the atoms to 0.005 eV/Å without strain, and to 0.01 at each strain of the series. DD-r²SCAN and r²SCAN each moved the atoms again, without strain. Each method has its own lattice and elastic constants, and its cutoff's middle is 510 eV in HSE06, 570 eV in DD-r²SCAN and 570 eV in r²SCAN. DD-r²SCAN is a dielectric-dependent global hybrid on r²SCAN, whose 22.0% of exact exchange is the inverse of r²SCAN's optical permittivity. Each relaxed cell was searched for lower electronic states, with an open shell's net spin held. A strained one starts from the unstrained structure and magnetic order, so another form may come lower under strain. Dipoles come from the stress less the perfect supercell's, averaged over the defect's own symmetry. Charged formation energies have Kumagai and Oba's correction, with r²SCAN's static permittivity and its slope in the strain. Their dipoles take the band edge's own slope, in place of the program's estimated offset.", "known_error": "Against measurements, and as a share of their mean size, HSE06 missed the volumes of 12 dopants in Si, Ge, GaAs and diamond by 20% on average, the pressure shifts of 16 levels in Si, Ge, GaAs and InP by 19%, and the traceless dipoles of 6 defects in Si and diamond by 26%, with every clear sign right. Most of those levels' shifts are largely the band's own. No other host was checked, and so no oxide or nitride.", "definitions": "Strain and stress are positive in tension. The conventional cell's a lies along x and its b in the plane of x and y, and tensors are listed as xx, yy, zz, yz, xz and xy. The elastic dipole is minus the formation energy's slope in the strain, with the atoms' chemical potentials fixed. The relaxation volume is that energy's slope in the pressure, where 1 Å³ is 6.24 meV/GPa. It's the crystal's change of volume at a fixed number of sites. An atom's listed neighbours are only its nearest, and may leave out bonds that are over about a tenth longer. A charged defect's values depend on where its electrons go, and have the Fermi level tied to the valence band's top unless they name the conduction band. Where a strain splits either edge, dipoles and slopes take its mean, while the series takes the highest valence state and the lowest conduction one. Under biaxial strain the crystal is a film on the named plane with a free face, and under uniaxial stress a bar along the named direction with free sides, both by linear elasticity. The values hold only for the printed form and its copies under the host's symmetry. Any form on an unlike site or along an unlike bond wasn't strained, though it can lie close in energy and have slopes of the other sign.", "notes": ["By the search it can also take the charge -3 and +2, at which it wasn't strained.", "All the methods share a supercell and k-point that needn't have the host's symmetry. Where an unpaired electron has nearly equal orbitals to choose from, that can pick one or turn the dipole."], "host_crystal": {"space_group": "P2_1/c", "a_b_c_Å": {"HSE06": [5.127, 5.174, 5.302], "DD-r²SCAN": [5.102, 5.164, 5.274], "r²SCAN": [5.113, 5.182, 5.295]}, "β_in_HSE06_degrees": 99.6, "volume_per_atom_Å3": {"HSE06": 11.56, "DD-r²SCAN": 11.42, "r²SCAN": 11.53}, "bulk_modulus_GPa": {"HSE06": 209, "DD-r²SCAN": 202, "r²SCAN": 195}, "elastic_constants_in_HSE06_GPa": {"C11": 358, "C12": 180, "C13": 107, "C15": 45, "C22": 421, "C23": 174, "C25": -9, "C33": 305, "C35": 2, "C44": 97, "C46": -11, "C55": 101, "C66": 141}, "band_gap_eV": {"HSE06": 5.72, "DD-r²SCAN": 6.59, "r²SCAN": 4.59}, "gap_under_pressure_meV_per_GPa": {"HSE06": 0.4, "DD-r²SCAN": 7.8, "r²SCAN": 5.4}, "dipole_to_add_per_unit_charge_for_the_conduction_band_in_HSE06_eV": [0.9, 1.7, -2.1, 0.0, -2.7, 0.0]}, "states": [{"charge": 1, "net_spin_μB": 0, "structure_in_HSE06": {"point_group_within_0.1_Å": "1", "in_words": "One Cu lies between the sites, with 4 O at 1.80 to 1.82 Å and 1 Hf at 2.59 Å. One Sr has 7 O at 2.26 to 2.49 Å and 1 Cu at 3.09 Å, and lies 0.15 Å from a site of Hf, which in the perfect crystal has 7 neighbours at a mean 2.15 Å. The host's other largest moves are Hf by 0.33 Å, Hf by 0.32 Å and O by 0.32 Å.", "nearest_atoms_Å": ["Cu -0.64 1.30 -0.56", "Sr 0.63 -1.28 0.58", "O -0.71 0.60 1.10", "O -0.62 2.08 -2.21", "O -1.11 2.87 0.21", "O -0.25 -0.23 -1.42", "O -1.36 -2.28 0.15", "O 1.41 -2.77 2.13", "O 1.87 -2.83 -0.73", "O 1.78 0.01 2.28", "O 2.35 0.05 -0.62", "Hf -2.60 1.46 1.12", "Hf 1.33 0.99 -2.22"]}, "Bader_charges_and_volumes_in_HSE06": "Cu +1.23 e and 8.1 Å³; Sr +1.59 e and 14.0 Å³; the perfect host's Hf +2.77 e and 9.8 Å³; the perfect host's O -1.39 e and 12.5 Å³", "elastic_dipole_eV": {"HSE06": [30.8, 26.6, 20.8, -0.2, -2.9, -4.9], "DD-r²SCAN": [31.1, 27.5, 20.4, -0.5, -2.9, -5.3], "r²SCAN": [30.7, 26.7, 20.0, -0.4, -2.4, -4.8]}, "relaxation_volume_Å3": {"HSE06": 20.0, "DD-r²SCAN": 20.6, "r²SCAN": 20.9}, "relaxation_volume_with_the_Fermi_level_at_the_conduction_band_Å3": {"HSE06": 20.1, "DD-r²SCAN": 21.9, "r²SCAN": 21.8}, "slopes_of_the_formation_energy": {"meV_per_%_of_biaxial_strain": {"(0 0 1)": {"HSE06": -392, "DD-r²SCAN": -400, "r²SCAN": -391}}, "meV_per_%_of_strain_under_uniaxial_stress": {"[1 0 0]": {"HSE06": -193, "DD-r²SCAN": -200, "r²SCAN": -197}}}}, {"charge": 0, "net_spin_μB": 1, "structure_in_HSE06": {"point_group_within_0.04_Å": "1", "in_words": "One Cu lies between the sites, with 4 O at 1.90 to 1.93 Å and 2 Hf at 2.55 to 2.56 Å. One Sr has 7 O at 2.27 to 2.48 Å and 1 Cu at 3.04 Å, and lies on a site of Hf, which in the perfect crystal has 7 neighbours at a mean 2.15 Å. The largest moments, in μB, are 0.64 on Cu.", "nearest_atoms_Å": ["Cu -0.64 1.27 -0.56", "Sr 0.62 -1.25 0.57", "O -0.70 0.59 1.22", "O -0.64 2.10 -2.30", "O -1.15 2.94 0.25", "O -0.21 -0.32 -1.50", "O -1.35 -2.28 0.15", "O 1.40 -2.77 2.12", "O 1.86 -2.83 -0.74", "O 1.79 0.01 2.28", "O 2.35 0.07 -0.62", "Hf -2.54 1.48 1.13", "Hf 1.27 0.98 -2.23"]}, "Bader_charges_and_volumes_in_HSE06": "Cu +1.09 e and 8.8 Å³; Sr +1.59 e and 13.9 Å³", "elastic_dipole_eV": {"HSE06": [30.0, 25.7, 20.5, 0.3, -4.1, -5.8], "DD-r²SCAN": [30.6, 26.6, 21.1, 0.1, -4.2, -6.2], "r²SCAN": [30.2, 25.6, 20.4, 0.1, -3.5, -5.3]}, "relaxation_volume_Å3": {"HSE06": 19.7, "DD-r²SCAN": 21.0, "r²SCAN": 21.1}, "slopes_of_the_formation_energy": {"meV_per_%_of_biaxial_strain": {"(0 0 1)": {"HSE06": -382, "DD-r²SCAN": -383, "r²SCAN": -375}}, "meV_per_%_of_strain_under_uniaxial_stress": {"[1 0 0]": {"HSE06": -194, "DD-r²SCAN": -206, "r²SCAN": -201}}}}, {"charge": -1, "net_spin_μB": 0, "structure_in_HSE06": {"point_group_within_0.1_Å": "1", "in_words": "One Sr has 7 O at 2.27 to 2.46 Å and 1 Cu at 2.96 Å, and lies on a site of Hf, which in the perfect crystal has 7 neighbours at a mean 2.15 Å. One Cu lies between the sites, with 4 O at 1.95 to 2.11 Å, 2 Hf at 2.49 to 2.61 Å and 1 Hf at 2.79 Å. The host's other largest moves are O by 0.39 Å.", "nearest_atoms_Å": ["Cu -0.81 1.02 -0.69", "Sr 0.82 -1.04 0.67", "O 0.14 -0.41 -1.61", "O -0.45 2.28 -2.23", "O -0.47 0.79 1.35", "O -2.73 0.22 -0.36", "O -1.15 -2.09 0.23", "O 1.60 -2.57 2.21", "O 2.07 -2.65 -0.63", "O 2.02 0.20 2.39", "O 2.55 0.27 -0.49", "Hf -2.23 1.74 1.23", "Hf 1.40 1.19 -2.06", "Hf -1.65 -1.47 -1.62"]}, "Bader_charges_and_volumes_in_HSE06": "Sr +1.58 e and 13.9 Å³; Cu +0.63 e and 10.1 Å³", "elastic_dipole_eV": {"HSE06": [26.8, 28.1, 15.6, 3.4, -1.9, -5.2], "DD-r²SCAN": [27.4, 28.7, 16.0, 3.4, -1.7, -5.3], "r²SCAN": [26.6, 28.1, 14.7, 3.4, -1.2, -5.0]}, "relaxation_volume_Å3": {"HSE06": 16.9, "DD-r²SCAN": 17.3, "r²SCAN": 17.1}, "relaxation_volume_with_the_Fermi_level_at_the_conduction_band_Å3": {"HSE06": 16.9, "DD-r²SCAN": 16.1, "r²SCAN": 16.2}, "slopes_of_the_formation_energy": {"meV_per_%_of_biaxial_strain": {"(0 0 1)": {"HSE06": -412, "DD-r²SCAN": -413, "r²SCAN": -411}}, "meV_per_%_of_strain_under_uniaxial_stress": {"[1 0 0]": {"HSE06": -150, "DD-r²SCAN": -155, "r²SCAN": -148}}}}], "levels": [{"transition": "(+1/0)", "above_the_valence_band_eV": {"HSE06": 1.13, "DD-r²SCAN": 1.45, "r²SCAN": 0.8}, "growth_of_its_distance_from_the_valence_band_meV_per_GPa": {"HSE06": -2, "DD-r²SCAN": 2, "r²SCAN": 1}, "growth_of_its_distance_from_the_conduction_band_meV_per_GPa": {"HSE06": 2, "DD-r²SCAN": 5, "r²SCAN": 5}}, {"transition": "(0/-1)", "above_the_valence_band_eV": {"HSE06": 2.94, "DD-r²SCAN": 3.5, "r²SCAN": 2.14}, "growth_of_its_distance_from_the_valence_band_meV_per_GPa": {"HSE06": -18, "DD-r²SCAN": -23, "r²SCAN": -25}, "growth_of_its_distance_from_the_conduction_band_meV_per_GPa": {"HSE06": 18, "DD-r²SCAN": 31, "r²SCAN": 30}}], "agreement_of_the_methods": "Each of the defect's volumes and slopes has 3 methods. Of the 14 that aren't close to zero, they agree on every sign, and their range is a median 5% of the largest size. They agree on the order of the charges' volumes.", "series_in_HSE06": {"hydrostatic_pressure": {"volume_change_%": [-1.5, 0.0, 1.5], "pressure_GPa": [3.05, 0.0, -3.16], "band_gap_eV": [5.732, 5.718, 5.723], "charge_+1": {"change_in_formation_energy_meV": [384, 0, -396], "the_same_at_the_conduction_band_meV": [397, 0, -391], "mean_distance_from_Cu_to_its_4_nearest_O_Å": [1.807, 1.81, 1.813], "mean_distance_from_Sr_to_its_7_nearest_O_Å": [2.362, 2.375, 2.39]}, "charge_0": {"change_in_formation_energy_meV": [386, 0, -384], "mean_distance_from_Cu_to_its_4_nearest_O_Å": [1.909, 1.913, 1.917], "mean_distance_from_Sr_to_its_7_nearest_O_Å": [2.365, 2.378, 2.392]}, "charge_-1": {"change_in_formation_energy_meV": [330, 0, -334], "mean_distance_from_Sr_to_its_7_nearest_O_Å": [2.373, 2.385, 2.398], "mean_distance_from_Cu_to_its_4_nearest_O_Å": [2.02, 2.039, 2.063]}, "(+1/0)_above_the_valence_band_eV": [1.136, 1.133, 1.145], "(0/-1)_above_the_valence_band_eV": [2.88, 2.936, 2.986]}, "biaxial_strain_on_(0 0 1)": {"strain_%": [-2.0, -1.0, 0.0, 1.0, 2.0], "stress_GPa": [-8.91, -4.41, 0.0, 4.24, 8.28], "volume_change_per_unit_strain": 1.08, "band_gap_eV": [5.882, 5.782, 5.718, 5.67, 5.63], "rise_of_the_valence_top_beyond_its_mean_slope_meV": [-37, -8, 0, -7, -28], "charge_+1": {"change_in_formation_energy_meV": [758, 386, 0, -396, -798], "the_same_at_the_conduction_band_meV": [922, 450, 0, -444, -886], "mean_distance_from_Cu_to_its_4_nearest_O_Å": [1.809, 1.81, 1.81, 1.809, 1.809], "mean_distance_from_Sr_to_its_7_nearest_O_Å": [2.354, 2.364, 2.375, 2.388, 2.401]}, "charge_0": {"change_in_formation_energy_meV": [781, 386, 0, -379, -749], "mean_distance_from_Cu_to_its_4_nearest_O_Å": [1.916, 1.914, 1.913, 1.911, 1.91], "mean_distance_from_Sr_to_its_7_nearest_O_Å": [2.357, 2.366, 2.378, 2.39, 2.403]}, "charge_-1": {"change_in_formation_energy_meV": [837, 420, 0, -404, -792], "mean_distance_from_Sr_to_its_7_nearest_O_Å": [2.361, 2.373, 2.385, 2.397, 2.409], "mean_distance_from_Cu_to_its_4_nearest_O_Å": [2.112, 2.054, 2.039, 2.033, 2.03]}, "(+1/0)_above_the_valence_band_eV": [1.157, 1.133, 1.133, 1.15, 1.182], "(0/-1)_above_the_valence_band_eV": [2.992, 2.97, 2.936, 2.911, 2.894]}, "uniaxial_stress_along_[1 0 0]": {"strain_%": [-1.0, 0.0, 1.0], "stress_GPa": [-2.48, 0.0, 2.59], "volume_change_per_unit_strain": 0.49, "band_gap_eV": [5.737, 5.718, 5.7], "charge_+1": {"change_in_formation_energy_meV": [188, 0, -197], "the_same_at_the_conduction_band_meV": [207, 0, -216], "mean_distance_from_Cu_to_its_4_nearest_O_Å": [1.811, 1.81, 1.808], "mean_distance_from_Sr_to_its_7_nearest_O_Å": [2.371, 2.375, 2.38]}, "charge_0": {"change_in_formation_energy_meV": [192, 0, -197], "mean_distance_from_Cu_to_its_4_nearest_O_Å": [1.915, 1.913, 1.911], "mean_distance_from_Sr_to_its_7_nearest_O_Å": [2.374, 2.378, 2.382]}, "charge_-1": {"change_in_formation_energy_meV": [146, 0, -154], "mean_distance_from_Sr_to_its_7_nearest_O_Å": [2.382, 2.385, 2.388], "mean_distance_from_Cu_to_its_4_nearest_O_Å": [2.03, 2.039, 2.05]}, "(+1/0)_above_the_valence_band_eV": [1.137, 1.133, 1.134], "(0/-1)_above_the_valence_band_eV": [2.891, 2.936, 2.979]}}, "run_times": ["HSE06 relaxation and search for lower states of the perfect supercell, in the DFT code (144 atoms): 42 s on one H200.", "HSE06 relaxation and search for lower states, in the DFT code, 3 runs (145 atoms): 41 to 57 s each on one H100.", "HSE06 relaxations and searches for lower states under strain of the perfect supercell, in the DFT code, 2 runs (144 atoms): 76 to 92 s each on one H200.", "HSE06 relaxations and searches for lower states under strain of the perfect supercell, in the DFT code (144 atoms): 138 s on one H100.", "HSE06 relaxations and searches for lower states under strain, in the DFT code, 3 runs (145 atoms): 267 to 325 s each on one H100.", "DD-r²SCAN relaxation and search for lower states of the perfect supercell, in the DFT code (144 atoms): 56 s on one H200.", "DD-r²SCAN relaxation and search for lower states, in the DFT code, 3 runs (145 atoms): 55 to 63 s each on one H100.", "r²SCAN relaxation and search for lower states of the perfect supercell, in the DFT code (144 atoms): 178 s on 16 vCPUs (AMD EPYC).", "r²SCAN relaxation and search for lower states, in the DFT code, 3 runs (145 atoms): 300 to 526 s each on 16 vCPUs (AMD EPYC 9755)."]}